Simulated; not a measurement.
{"formula": "Sn6TaOF15", "space_group": "Cc", "property": "effective masses", "method": {"name": "r²SCAN without spin–orbit coupling or phonons, as the bare bands' conductivity masses, averaged over each edge's carriers at 300 K", "program": "The DFT code and BoltzTraP2 26.3.1"}, "notes": ["A carrier's mass is the harmonic mean over directions.", "The distance to the next band is the least at one k-point, among the states within 0.1 eV of the edge.", "A density-of-states mass gives the effective density of states at 300 K, and can lie under the conductivity mass where a band isn't parabolic.", "Spin–orbit coupling on its heavy atoms can change the masses markedly.", "Values are capped at 50 mₑ. A heavier mass is only rough, and the interpolation's noise can make it far too light.", "Coordinates of k are in the reciprocal axes of the conventional cell.", "The remaining notes are on the crystal's structure and ground state.", "In a wide-gap oxide of Ti, V, Nb, Ta, Mo or W, the gap in r²SCAN is typically 0 to 15% below the measured edge of absorption, by our tests."], "caution": "Some of these results are doubtful; see the notes after them.", "structure": {"cell": {"a": 18.861, "b": 8.009, "c": 10.88, "beta": 91.55}, "sites": [["Sn", "4a", 0, 0.0783, 0], ["Sn", "4a", 0.0602, 0.4172, 0.3469], ["Sn", "4a", 0.1297, 0.1861, 0.7277], ["Sn", "4a", 0.2817, 0.1798, 0.3982], ["Sn", "4a", 0.3563, 0.4077, 0.7776], ["Sn", "4a", 0.4143, 0.0757, 0.1255], ["Ta", "4a", 0.1992, 0.33, 0.0463], ["O", "4a", 0.1434, 0.3506, 0.9086], ["F", "4a", 0.0393, 0.3512, 0.7493], ["F", "4a", 0.0556, 0.1295, 0.5712], ["F", "4a", 0.0709, 0.0278, 0.8365], ["F", "4a", 0.149, 0.4971, 0.6338], ["F", "4a", 0.1433, 0.1655, 0.1283], ["F", "4a", 0.2629, 0.3235, 0.2031], ["F", "4a", 0.2591, 0.1565, -0.0154], ["F", "4a", 0.2689, 0.5054, 0.4999], ["F", "4a", 0.3402, 0.0226, 0.2904], ["F", "4a", 0.3567, 0.1315, 0.5491], ["F", "4a", 0.3672, 0.3497, 0.3619], ["F", "4a", 0.4248, 0.4954, 0.1531], ["F", "4a", 0.444, 0.3808, 0.9035], ["F", "4a", 0.4649, 0.1217, 0.7244], ["F", "4a", 0.4924, 0.0078, 0.4772]], "relaxed_in": "r²SCAN", "starting_structure": "a guess, made by putting other elements into another crystal's structure, and relaxing or resizing it with learned potentials"}, "values": {"electron_mass_mₑ": "over 50", "electron_masses_by_direction_mₑ": {"along b": 41, "at 19° from c": "over 50", "at 19° from the normal to the bc plane": "over 50"}, "electron_density_of_states_mass_mₑ": 21, "effective_density_of_conduction_states_at_300_K_per_cm3": 2.4e+21, "conduction_bottom_at": "zone-boundary point k = (0.5, 0.5, −0.5)", "distance_to_the_next_conduction_band_eV": 0.0, "hole_mass_mₑ": 4.6, "hole_masses_by_direction_mₑ": {"along c": 2.0, "along a": 8.9, "along b": 20}, "hole_density_of_states_mass_mₑ": 6.2, "effective_density_of_valence_states_at_300_K_per_cm3": 3.9e+20, "valence_top_at": "near k = (0, 0.55, 0)", "distance_to_the_next_valence_band_eV": 0.06}, "ground_state": {"method": "r²SCAN", "program": "dft", "energy_above_hull_meV_per_atom": 0, "magnetic_order": "none"}, "notes_on_the_results": {"notes": ["The conduction band comes within 0.02 eV of its bottom at a point near k = (0, 0.55, 0) too.", "Electrons, whose edge lies at the zone-boundary point k = (0.5, 0.5, −0.5): 40.6 mₑ along b, 80 at 19° from c and 250 at 19° from the normal to the bc plane, with a harmonic mean of 73. Their band comes within 0.02 eV of that edge at a point near k = (0, 0.55, 0), where the gap counts as direct. Their density-of-states mass, with all bands and valleys, is 21.1 mₑ. At the edge's own wavevector, the next band lies 0.01 eV higher. Among the states within 0.1 eV of the edge, that vertical distance falls to zero."], "on_the_method": {"known_error": "We have no test on bands as narrow as its electrons' and holes', whose masses depend strongly on the functional, and whose real carriers often hop as small polarons."}}, "run_times": {"this_property": ["r²SCAN single point with band energies, 7 runs (46 atoms, 15 k-points): from 12 s (bands at 2 k-points) to 4.9 min (bands at 320 k-points) on 16 vCPUs (AMD EPYC), summing to 15 min.", "BoltzTraP2, band interpolation and Boltzmann transport (46 atoms, 11 bands, 337 irreducible k-points): 10 s on 4 vCPUs (AMD EPYC).", "Together these used 4.1 vCPU-hours."]}}